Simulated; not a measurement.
{"series": "Wet etching by F⁻, with 6 further water molecules: Si(SiH₃)–SiH₃, with H or F on the centre", "what_changes": "the number of F groups on the centre", "about": "These values are gathered from the members' own records, and the series may have further members that aren't given here. A pair of members is compared in the methods that have both. The methods disagree on it if two put it in opposite orders, each by more than any stated margin, and it's otherwise too close to tell if one is within that margin. Signs are counted likewise. A percentage is null where the mean size is within the margin. Agreement between methods doesn't show that they're right.", "quantities": [{"quantity": "the free-energy barrier at 25 °C, in kJ/mol, as the largest rise from the separate reactants, their complex or an intermediate", "methods_and_checks": ["Each cluster is a free molecule, whose name gives the bond that breaks after a dash, or as atoms 1 and 2 of its SMILES, and one step's rate isn't a film's etch rate. The functionals' values are def2-TZVPD single points by PySCF 2.15.1, in SMD water unless another continuum is named, on B3LYP-D4's structures, which a learned potential proposed, and with B3LYP-D4's vibrations. Any CCSD(T) is Psi4 1.11's DLPNO, with MP2's correction to the basis limit and ωB97M-V's solvation. The separate reactants are the cluster alone, and the etchant with its waters, each at 1 mol/L but for water, which is pure. Every method's barrier is along the path whose top is the lowest found by ωB97M-V, though it may start from a minimum beside that path, and every method's highest free energy is on that same path, which needn't be the lowest by the other methods. These calculations missed their check against measurements. ωB97M-V's barriers are 13 kJ/mol (17%) off on average for molecules in water, and order 49 of 53 clearly different pairs rightly, but its differences are about as far off as the measured ones are large. Against films' etch rates it's 27 kJ/mol (30%) off for Si, Ge and their compounds, and 44 (54%) too low for metals' oxides. It orders only 24 of 35 clear pairs of films rightly, and wrongly makes nitride faster than silica in dilute HF, and Ge slower than Si in H₂O₂."], "members": [{"member": "SiH₂(SiH₃)–SiH₃", "note": "Associative.", "ωB97M-V": 119.3, "PBE0-D3(BJ)": 122.5, "r²SCAN-D4": 124.4, "LC-ωPBE-D3(BJ)": 137.1, "ωB97M-V in C-PCM": 104.5}, {"member": "Si(SiH₃)F₂–SiH₃", "note": "Associative. Its record lists a doubt.", "ωB97M-V": 62.4, "PBE0-D3(BJ)": 69.1, "r²SCAN-D4": 60.1, "LC-ωPBE-D3(BJ)": 88.2, "ωB97M-V in C-PCM": 66.6}], "agreement": {"margin": 4.0, "all methods": {"on_each_member's_sign": {"agree": 2, "disagree": 0}, "on_each_pair's_order": {"agree": 1, "disagree": 0}}, "PBE0-D3(BJ) against ωB97M-V": {"on_each_member's_sign": {"agree": 2, "disagree": 0}, "on_each_pair's_order": {"agree": 1, "disagree": 0}, "mean_difference": 4.95, "mean_absolute_difference_as_percent_of_the_mean_size": 5.4, "mean_absolute_difference_in_changes_between_members_as_percent_of_their_mean_size": 6.2}, "r²SCAN-D4 against ωB97M-V": {"on_each_member's_sign": {"agree": 2, "disagree": 0}, "on_each_pair's_order": {"agree": 1, "disagree": 0}, "mean_difference": 1.4, "mean_absolute_difference_as_percent_of_the_mean_size": 4.1, "mean_absolute_difference_in_changes_between_members_as_percent_of_their_mean_size": 13.0}, "LC-ωPBE-D3(BJ) against ωB97M-V": {"on_each_member's_sign": {"agree": 2, "disagree": 0}, "on_each_pair's_order": {"agree": 1, "disagree": 0}, "mean_difference": 21.8, "mean_absolute_difference_as_percent_of_the_mean_size": 24.0, "mean_absolute_difference_in_changes_between_members_as_percent_of_their_mean_size": 14.1}, "ωB97M-V in C-PCM against ωB97M-V": {"on_each_member's_sign": {"agree": 2, "disagree": 0}, "on_each_pair's_order": {"agree": 1, "disagree": 0}, "mean_difference": -5.3, "mean_absolute_difference_as_percent_of_the_mean_size": 10.5, "mean_absolute_difference_in_changes_between_members_as_percent_of_their_mean_size": 33.4}}}, {"quantity": "the path's highest free energy above the separate reactants at 25 °C, in kJ/mol", "methods_and_checks": ["Each cluster is a free molecule, whose name gives the bond that breaks after a dash, or as atoms 1 and 2 of its SMILES, and one step's rate isn't a film's etch rate. The functionals' values are def2-TZVPD single points by PySCF 2.15.1, in SMD water unless another continuum is named, on B3LYP-D4's structures, which a learned potential proposed, and with B3LYP-D4's vibrations. Any CCSD(T) is Psi4 1.11's DLPNO, with MP2's correction to the basis limit and ωB97M-V's solvation. The separate reactants are the cluster alone, and the etchant with its waters, each at 1 mol/L but for water, which is pure. Every method's barrier is along the path whose top is the lowest found by ωB97M-V, though it may start from a minimum beside that path, and every method's highest free energy is on that same path, which needn't be the lowest by the other methods. These calculations missed their check against measurements. ωB97M-V's barriers are 13 kJ/mol (17%) off on average for molecules in water, and order 49 of 53 clearly different pairs rightly, but its differences are about as far off as the measured ones are large. Against films' etch rates it's 27 kJ/mol (30%) off for Si, Ge and their compounds, and 44 (54%) too low for metals' oxides. It orders only 24 of 35 clear pairs of films rightly, and wrongly makes nitride faster than silica in dilute HF, and Ge slower than Si in H₂O₂."], "members": [{"member": "SiH₂(SiH₃)–SiH₃", "ωB97M-V": 119.3, "PBE0-D3(BJ)": 122.5, "r²SCAN-D4": 124.4, "LC-ωPBE-D3(BJ)": 137.1, "ωB97M-V in C-PCM": 104.5}, {"member": "Si(SiH₃)F₂–SiH₃", "ωB97M-V": 62.4, "PBE0-D3(BJ)": 69.1, "r²SCAN-D4": 60.1, "LC-ωPBE-D3(BJ)": 88.2, "ωB97M-V in C-PCM": 59.6}], "agreement": {"margin": 4.0, "all methods": {"on_each_member's_sign": {"agree": 2, "disagree": 0}, "on_each_pair's_order": {"agree": 1, "disagree": 0}}, "PBE0-D3(BJ) against ωB97M-V": {"on_each_member's_sign": {"agree": 2, "disagree": 0}, "on_each_pair's_order": {"agree": 1, "disagree": 0}, "mean_difference": 4.95, "mean_absolute_difference_as_percent_of_the_mean_size": 5.4, "mean_absolute_difference_in_changes_between_members_as_percent_of_their_mean_size": 6.2}, "r²SCAN-D4 against ωB97M-V": {"on_each_member's_sign": {"agree": 2, "disagree": 0}, "on_each_pair's_order": {"agree": 1, "disagree": 0}, "mean_difference": 1.4, "mean_absolute_difference_as_percent_of_the_mean_size": 4.1, "mean_absolute_difference_in_changes_between_members_as_percent_of_their_mean_size": 13.0}, "LC-ωPBE-D3(BJ) against ωB97M-V": {"on_each_member's_sign": {"agree": 2, "disagree": 0}, "on_each_pair's_order": {"agree": 1, "disagree": 0}, "mean_difference": 21.8, "mean_absolute_difference_as_percent_of_the_mean_size": 24.0, "mean_absolute_difference_in_changes_between_members_as_percent_of_their_mean_size": 14.1}, "ωB97M-V in C-PCM against ωB97M-V": {"on_each_member's_sign": {"agree": 2, "disagree": 0}, "on_each_pair's_order": {"agree": 1, "disagree": 0}, "mean_difference": -8.8, "mean_absolute_difference_as_percent_of_the_mean_size": 9.7, "mean_absolute_difference_in_changes_between_members_as_percent_of_their_mean_size": 21.1}}}]}